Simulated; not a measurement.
{"material": "amorphous As₃₃Ga₁₃S₄₁.₆Se₁₂.₄", "family": "chalcogenide glasses", "design": {"Ge": 0, "As": 33, "Sb": 0, "Si": 0, "Ga": 13, "chalcogens": {"S": 77, "Se": 23}}, "nominal_atomic_percent": {"As": 33, "Ga": 13, "S": 41.58, "Se": 12.42}, "method": "One small cell of this glass, which a learned potential quenched from the melt. r²SCAN-D3 in the DFT code relaxed the atoms without spin, in a cell whose volume the potential had set, and HSE06 was run on the result. A gap lies between a cell's highest filled and lowest empty levels at Γ. The gap without tail states leaves about four orbitals per hundred atoms out of each band. The formation energy is from the elements' crystals, with no correction. The quench is many orders of magnitude faster than any real melt's, and the glass has no hydrogen or pores, so a deposited film may be denser or lighter. This composition may crystallise or unmix when it is really melted. In tests r²SCAN-D3 lowered the potential's resting cells by 20 to 75 meV/atom, so the potential's structures are approximate.", "check_against_measurements": "None of these values has been checked against measurements.", "atoms_in_the_cell": {"As": 26, "Ga": 10, "S": 33, "Se": 10}, "shows_crystalline_order": false, "formation_energy_ev_per_atom": -0.224, "r2scan_gap_ev": 1.08, "r2scan_gap_without_tail_states_ev": 1.644, "hse06_gap_ev": 1.577, "hse06_gap_without_tail_states_ev": 2.185, "relaxation": {"converged": true, "steps": 13, "energy_change_ev": -2.775, "largest_force_left_ev_per_angstrom": 0.05}, "structure_from_the_learned_potential": {"cubic_cell_side_angstrom": 12.75, "positions_angstrom": {"As": [[0.337, 9.561, 2.151], [1.792, 4.288, 12.562], [3.646, 10.125, 12.214], [9.063, 6.759, 10.556], [6.637, 2.747, 6.241], [11.91, 5.256, 9.526], [1.634, 9.986, 8.183], [7.731, 0.93, 0.068], [0.76, 10.576, 5.788], [8.727, 4.252, 0.541], [6.556, 7.267, 4.761], [12.291, 10.693, 0.097], [2.133, 3.651, 10.154], [8.942, 11.151, 5.852], [10.067, 10.105, 10.271], [1.503, 11.231, 11.418], [12.244, 4.033, 4.017], [3.301, 1.461, 10.755], [4.408, 3.743, 5.44], [7.778, 0.676, 9.224], [10.797, 9.164, 2.896], [4.192, 0.682, 7.329], [8.659, 0.454, 4.325], [0.588, 4.596, 6.243], [4.179, 5.161, 12.299], [3.186, 11.7, 2.523]], "Ga": [[5.55, 4.086, 2.15], [11.309, 6.058, 0.873], [12.54, 7.592, 6.789], [11.86, 0.982, 4.347], [3.483, 7.269, 6.591], [6.072, 11.108, 4.489], [10.46, 12.351, 7.4], [5.806, 8.158, 10.918], [7.002, 10.803, 11.727], [6.394, 5.986, 7.86]], "S": [[11.609, 9.399, 5.793], [10.389, 12.62, 3.014], [0.901, 11.657, 2.857], [7.832, 4.524, 6.829], [4.35, 7.384, 4.487], [0.712, 2.26, 3.35], [9.33, 1.523, 7.878], [6.911, 12.676, 3.045], [11.529, 8.988, 11.608], [6.817, 8.006, 6.877], [4.38, 2.665, 3.47], [9.11, 6.645, 0.176], [5.229, 3.239, 0.029], [4.166, 5.56, 7.886], [0.737, 8.028, 8.771], [3.675, 9.368, 7.519], [2.943, 2.334, 6.419], [1.412, 6.633, 5.459], [2.622, 0.306, 8.939], [6.574, 8.928, 0.15], [10.681, 2.844, 5.085], [12.571, 12.727, 6.323], [8.195, 2.094, 10.925], [11.458, 11.503, 9.288], [3.794, 11.31, 4.623], [5.819, 12.659, 12.301], [6.844, 6.121, 10.309], [3.512, 8.149, 11.141], [10.847, 3.813, 1.082], [1.779, 0.574, 12.216], [9.834, 4.69, 10.184], [6.874, 11.534, 6.605], [11.347, 7.028, 2.981]], "Se": [[6.541, 9.968, 9.54], [4.392, 6.15, 1.719], [3.386, 9.392, 1.749], [0.555, 6.323, 12.269], [9.219, 11.604, 12.192], [7.844, 4.35, 2.753], [12.683, 2.969, 9.587], [5.762, 2.199, 8.52], [11.212, 5.576, 7.064], [7.156, 9.208, 3.46]]}}, "structure_relaxed_by_dft": {"cubic_cell_side_angstrom": 12.75, "positions_angstrom": {"As": [[0.777, 9.292, 2.041], [1.587, 4.205, 12.697], [3.737, 10.384, 11.939], [8.903, 6.885, 10.837], [6.41, 2.924, 6.36], [11.922, 5.284, 9.58], [1.371, 10.095, 8.031], [8.175, 0.909, 12.51], [0.623, 10.611, 5.628], [8.445, 4.059, 0.656], [7.219, 7.373, 5.208], [12.403, 10.58, 0.253], [1.927, 3.617, 10.295], [8.598, 11.383, 5.66], [9.998, 10.218, 10.33], [1.45, 11.132, 11.397], [12.677, 3.826, 3.696], [3.116, 1.47, 10.869], [4.141, 3.796, 5.648], [7.865, 0.607, 9.057], [11.202, 8.871, 2.984], [4.122, 0.613, 7.504], [8.598, 0.582, 4.013], [0.889, 4.606, 5.935], [3.868, 5.247, 12.489], [3.132, 12.08, 2.45]], "Ga": [[5.249, 4.048, 2.302], [11.167, 5.717, 0.951], [12.617, 7.457, 6.511], [11.807, 0.968, 3.966], [3.663, 7.366, 6.615], [5.87, 11.401, 4.391], [10.481, 12.311, 7.368], [5.752, 8.232, 11.048], [6.917, 10.759, 11.829], [6.382, 6.196, 8.142]], "S": [[11.549, 9.203, 5.335], [10.334, 12.466, 2.833], [0.858, 11.525, 2.531], [7.616, 4.663, 6.965], [5.046, 7.25, 4.773], [0.99, 1.863, 3.293], [9.231, 1.432, 7.444], [6.84, 12.683, 2.793], [11.438, 9.0, 11.566], [7.338, 8.089, 7.329], [4.377, 2.557, 3.797], [8.969, 6.432, 0.365], [4.885, 3.26, 0.172], [4.178, 5.882, 8.211], [0.231, 8.238, 8.536], [3.421, 9.481, 7.381], [2.888, 2.397, 6.935], [1.704, 6.728, 5.325], [2.675, 0.058, 9.106], [6.699, 8.878, 0.261], [10.924, 2.895, 4.771], [12.352, 12.62, 6.066], [8.827, 1.906, 10.599], [11.403, 11.636, 9.292], [3.653, 11.285, 4.519], [6.141, 0.16, 12.013], [6.751, 6.131, 10.51], [3.481, 8.279, 11.237], [10.614, 3.531, 1.01], [1.627, 0.481, 12.267], [9.716, 4.971, 9.956], [6.608, 11.741, 6.535], [11.445, 6.637, 3.052]], "Se": [[6.522, 10.006, 9.618], [4.158, 6.158, 1.926], [3.9, 10.022, 1.585], [0.212, 6.158, 12.158], [9.272, 11.418, 12.413], [7.628, 4.106, 2.857], [12.41, 2.972, 9.806], [5.853, 2.082, 8.662], [11.448, 5.403, 6.686], [7.792, 9.634, 4.119]]}}, "run_times": ["a learned potential's quench at 0.5 K/ps in LAMMPS, 4 melts to a run, 4 runs (399 to 401 atoms): 7,964 to 8,283 s each on 4 vCPUs (AMD EPYC).", "a learned potential's quench of 6 small cells in LAMMPS (79 atoms): 338 s on 4 vCPUs (AMD EPYC).", "r²SCAN-D3 relaxation, 6 runs (79 to 82 atoms): 131 to 479 s each on 16 vCPUs (AMD EPYC, Intel Xeon).", "r²SCAN-D3 single point, 6 runs (79 to 82 atoms): 9 to 12 s each on 16 vCPUs (AMD EPYC).", "HSE06 single point, 6 runs (79 to 82 atoms): 23 to 124 s each on 16 vCPUs (AMD EPYC, Intel Xeon)."]}